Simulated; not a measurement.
{"formula": "Fr4Cu3F10", "space_group": "C2/m", "property": "Bader charges", "method": {"name": "r²SCAN, with Bader's analysis of the density", "program": "our DFT code", "known_error": "In our tests on over 100 crystals, our DFT code's and VASP's mean charges of an element differed by 0.01 e in the median, and by about 0.3 e at most, in perchlorates, where our DFT code's match a calculation with all the electrons."}, "notes": ["A Bader charge is not an oxidation state: in a salt it's usually smaller, and in an alloy it also counts how the atoms share the space.", "Our own script averages the atoms' charges, and gives any maximum of the density on a bond between two like atoms of a non-metal or metalloid to those atoms.", "The values leave out spin–orbit coupling.", "The remaining notes are on the crystal's structure and ground state.", "Nearly all the compounds of Fr from which the hull is built are copies of like elements' compounds, so a missing competing phase is likelier than usual.", "r²SCAN can choose the wrong magnetic order, or give one to a crystal that really has none."], "caution": "The crystal's structure or ground state is in some doubt; see the notes after the results.", "values": {"mean_charges_e": {"Fr": 0.94, "Cu": 1.37, "F": -0.79}, "mean_basin_volumes_Å3": {"Fr": 37.7, "Cu": 9.1, "F": 14.7}}, "structure": {"cell": {"a": 14.337, "b": 6.356, "c": 8.062, "beta": 117.51}, "sites": [["Fr", "4i", 0.1884, 0, 0.7852], ["Fr", "4i", 0.4656, 0, 0.7138], ["Cu", "2a", 0, 0, 0], ["Cu", "4i", 0.1963, 0, 0.3181], ["F", "4f", 0.25, 0.25, 0.5], ["F", "4i", 0.0681, 0, 0.3316], ["F", "4i", 0.3146, 0, 0.2792], ["F", "8j", 0.1083, 0.2066, 0.0662]], "relaxed_in": "r²SCAN", "starting_structure": "a guess, made by putting other elements into another crystal's structure, with its cell estimated from like compounds, by learned potentials and a fit to DFT's volumes"}, "ground_state": {"method": "r²SCAN", "program": "our DFT code", "energy_above_hull_meV_per_atom": 4, "magnetic_order": "ferromagnetic", "kind_of_order_is_decided_in_this_method": false}, "notes_on_the_results": {"notes": ["The remaining notes are on the crystal's structure and ground state.", "The magnetic order is undecided, since the lowest states are too close to rank with confidence.", "Without a U, the gap in r²SCAN of a compound with moments on an open d shell can be several times too narrow."]}, "run_times": {"this_property": ["Our DFT code, r²SCAN single point with Bader charges (17 atoms, 128 k-points, spin-polarised): 64 s on 16 vCPUs (Intel Xeon)."]}}